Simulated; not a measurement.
{"reaction": "Ru(CH3)Cp(CO)2 + NH2 → Ru(CH2)Cp(CO)2 + NH3", "what": "Abstraction in the gas: NH2 takes H from C.", "abbreviations": {"Cp": "cyclopentadienyl, C5H5"}, "about": "One reaction of two uncharged molecules in the gas. The first is a precursor for atomic layer or chemical vapour deposition, a fragment of one or the product of its earlier exchanges, and the other a co-reactant, etchant, by-product or radical that it may meet. Such reactions run where doses overlap, and are only analogues of those on a surface. The reaction was listed by rule, so the same pair may react faster in another way, and its molecules may never have been made. Each is taken as a monomer, though some, such as BH3 and many of Al's, dimerise. Formulas show which atoms are joined, and no multiple bonds.", "method": {"program": "PySCF 2.15.1, in Gaussian basis sets with density fitting. Elements beyond Kr have scalar-relativistic core potentials, and lighter ones no relativity.", "search": "The learned potential OrbMol-v2 searched each molecule's shapes, conformers and spins. It sought the path from random guesses with the bonds half made, and by drawing the free molecules together, and followed each saddle down on both sides. Isomers of one complex are taken to interconvert freely.", "structures": "The lowest few forms of each molecule and the lowest path's saddles were relaxed in ωB97X-D3(BJ), in def2-TZVP with def2-SVP on C and H. So were that path's intermediates, and the reactants' complex and the deepest one where the potential binds them by over 34 kJ/mol, in one whole spin. That functional also gave the harmonic vibrations (by finite differences), the dipoles, the Mayer bond orders and the Hirshfeld charges, whose free atoms are spherical, spin-restricted Hartree–Fock ones.", "energies": "Single points on those structures in def2-TZVPD, with no counterpoise correction. ωB97M-V is the main method, and each molecule has the spin that is lowest in it. Open shells are unrestricted, and so is a singlet saddle, pair's complex or molecule with a partly filled d shell, where ωB97X-D3(BJ) finds that lower. Those states were tested for stability only in that functional, from which the others start. The d⁰ molecules of Cr, Ru and Os were tested too, unless a doubt says otherwise, but are taken as open shells only where all four functionals prefer that by 8 kJ/mol or more, since exact exchange favours it. Other singlet molecules are restricted and untested. r²SCAN has no exact exchange, and usually puts barriers too low. Spin–orbit coupling is left out, but for the levels of free O, OH and halogen atoms, which are from separate first-order PBE0 runs in our DFT code.", "thermal_terms": "Ideal gases at 1 bar, of rigid rotors with unscaled harmonic vibrations, each in one conformer. The entropy of modes under about 100 cm⁻¹ is damped by Grimme's formula. All the methods share these terms.", "rates": "Transition-state theory from the free reactants over each saddle, with Eckart's tunnelling. That is in series with their meeting, as hard spheres 5 Å across, and with the products' parting, by detailed balance with such a meeting (or for a single product, with its falling apart at kT/h). They're forward rates, in the limit of high pressure, with any complex in a steady state. An error of 10 kJ/mol changes one eightfold at 300 °C. The shared entropies' error can be tenfold too, and isn't in the spread."}, "known_errors": ["Against measurements on small molecules, ωB97M-V missed three of our five marks. Its reaction enthalpies are off by 7 kJ/mol on average (8%) in 27 cases with no transition metal, which passed, and by 20 (24%) in 14 with one, which missed. Its 16 rates of abstraction are off threefold on average, which passed. Its 12 other rates are off twentyfold, and their changes between like cases by 106%, which missed. The worst are its only two of transition metals: Ti(NMe2)4 with NH3 is ten million times too slow, for no known reason, and Fe(CO)4 with H2, which changes spin, 20,000 times too fast. Its 20 activation energies are off by 7 kJ/mol (42%), which missed. In that order CCSD(T), which lacks that Ti case, is off by 6%, 16%, elevenfold, eightfold and 21%. Four more cases have no calculated rate. Nearly all the rates are of silanes and germanes, and none is of Mo, W, Ru, Rh or Ir, nor of an exchange between centres, a silylation, an addition to an oxo or a transfer of O.", "In 47 random cases with a rate, most of them small, a separate search from other random starts gave one over ten times higher in 1 (2%), by 300,000 times, and over ten times lower in 2.", "DFT refines only the potential's lowest saddle for a stage, unless that fails. "], "molecules": {"Ru(CH3)Cp(CO)2": {"spin": "singlet", "reacting_bonds": ["C–H 1.10 Å, order 0.96"], "charges_e": ["Ru +0.33", "C -0.25"], "dipole_D": 3.07, "symmetry_number": 1}, "NH2": {"spin": "doublet", "dipole_D": 1.95, "symmetry_number": 2}, "Ru(CH2)Cp(CO)2": {"spin": "doublet", "charges_e": ["Ru +0.33"], "dipole_D": 3.18, "symmetry_number": 1}, "NH3": {"spin": "singlet", "reacting_bonds": ["N–H 1.01 Å, order 1.00"], "charges_e": ["N -0.33"], "dipole_D": 1.7, "symmetry_number": 3}}, "reaction_enthalpy_at_298_K_kJ_mol": {"ωB97M-V": -31.2, "PW6B95-D3(BJ)": -31.0, "PBE0-D3(BJ)": -32.3, "r²SCAN-D4": -33.1, "range": "2.1 kJ/mol, 7% of their mean size", "signs": "agree"}, "of_which_zero_point_kJ_mol": 2.5, "reaction_entropy_at_298_K_J_mol_K": 13.9, "ωB97M-V_reaction_free_energy_at_1_bar_kJ_mol": {"100 °C": -36.4, "200 °C": -37.8, "300 °C": -39.3, "400 °C": -40.8}, "paths": [{"whole_spin": "doublet", "tries": 224, "path": "The lowest found. A lower one may exist.", "stages": [{"saddle_between": "the reactants' complex and the products' complex, by descents on the potential, whose saddle is like this one", "imaginary_mode_cm-1": "1628i", "enthalpy_over_the_free_reactants_at_298_K_kJ_mol": {"ωB97M-V": 17.7, "PW6B95-D3(BJ)": 8.9, "PBE0-D3(BJ)": 2.2, "r²SCAN-D4": -4.3, "range": "22.0 kJ/mol, 266% of their mean size", "signs": "differ"}, "of_which_zero_point_kJ_mol": -1.9, "entropy_at_298_K_J_mol_K": -138.2, "parting": ["C–H 1.27 Å, order 0.61"], "forming": ["N–H 1.34 Å, order 0.47"], "charge_on_the_first_reactants_atoms_e": 0.09, "spin_on_them": 0.47, "structure_Å": "Ru 0.00 0.00 0.00; C 1.15 -1.27 -1.20; H 2.19 -0.98 -1.44; H 1.23 -2.33 -0.51; H 0.64 -1.59 -2.12; C -1.49 0.02 1.69; H -1.34 0.58 2.61; C -1.07 -1.34 1.45; H -0.55 -2.00 2.15; C -1.49 -1.69 0.14; H -1.28 -2.65 -0.33; C -2.12 -0.57 -0.46; H -2.56 -0.53 -1.45; C -2.13 0.49 0.52; H -2.57 1.48 0.38; C 1.56 0.39 0.95; O 2.51 0.61 1.55; C 0.35 1.34 -1.26; O 0.54 2.15 -2.04; N 1.39 -3.47 0.18; H 2.16 -3.15 0.78; H 1.86 -4.04 -0.53"}], "lowest_complexes_found": [{"what": "the reactants' complex", "enthalpy_over_the_free_reactants_at_298_K_kJ_mol": {"ωB97M-V": -9.6, "PW6B95-D3(BJ)": -9.8, "PBE0-D3(BJ)": -10.5, "r²SCAN-D4": -10.2, "range": "0.9 kJ/mol, 9% of their mean size", "signs": "agree"}, "entropy_at_298_K_J_mol_K": -105.0, "parting": ["C–H 1.10 Å, order 0.96"], "forming": ["N–H 3.11 Å, order 0.00"], "charge_on_the_first_reactants_atoms_e": -0.01, "spin_on_them": 0.02}]}], "rates": {"°C": [100, 200, 300, 400], "log10_rate_constant_cm3_per_molecule_and_s": {"ωB97M-V": [-15.5, -15.1, -14.8, -14.5], "PW6B95-D3(BJ)": [-14.4, -14.2, -14.0, -13.9], "PBE0-D3(BJ)": [-13.7, -13.6, -13.5, -13.4], "r²SCAN-D4": [-13.1, -13.1, -13.1, -13.1], "range": [2.4, 2.0, 1.7, 1.4]}, "ωB97M-V_log10_chance_per_collision": [-6.3, -5.9, -5.6, -5.4], "ωB97M-V_limited_at_300_°C_by": "a saddle", "ωB97M-V_tunnelling_factor_at_the_highest_saddle": [4.9, 2.8, 2.0, 1.7]}, "run_times": ["search over shapes, conformers and spins, with the learned potential OrbMol-v2, 4 runs (3 to 19 atoms): 9 to 166 s each on 4 vCPUs (AMD EPYC).", "ωB97X-D3(BJ) relaxations and vibrations, and single points in four functionals, in PySCF, 2 runs (18 to 19 atoms): 2,323 to 2,860 s each on 8 vCPUs (AMD EPYC, Intel Xeon).", "ωB97X-D3(BJ) relaxations and vibrations, and single points in four functionals, in PySCF, 2 runs (3 to 4 atoms): 12 to 16 s each on 4 vCPUs (AMD EPYC).", "search for a reaction's path, with the learned potential OrbMol-v2, 2 runs (22 atoms): 796 to 823 s each on 16 vCPUs (AMD EPYC).", "ωB97X-D3(BJ) saddle search and vibrations, and single points in four functionals, in PySCF (22 atoms): 1,704 s on 16 vCPUs (AMD EPYC).", "ωB97X-D3(BJ) relaxation of a complex, its vibrations, and single points in four functionals, in PySCF (22 atoms): 3,609 s on 16 vCPUs (Intel Xeon)."]}